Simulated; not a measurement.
{"formula": "MnPt7Si2", "space_group": "I4/mmm", "property": "magnetic ground state among collinear orders", "method": {"name": "r²SCAN", "program": "dft", "known_error": "On metals of V to Ni other than oxides and halides in our tests, it told rightly whether a magnet has a net moment or is an antiferromagnet in 82 of 96, made strong magnets' net moments 14% too large on average, and gave moments to 13 of 22 that have no magnetic order. Its competing phases and elements may have used any of our builds. Put on one zero, their energies agreed within 0.13 meV per atom in nine of ten, but about one magnetic run in fifty ended in another state."}, "notes": ["The moments are spins alone, and a site's is that within a sphere whose radius is about 0.4 of its atom's shortest bond.", "A label such as Pt1 counts that element's sites, in the structure's order.", "The values with spin–orbit coupling rest on a further run, with no atom moved and the spins started along c. All the others leave it out.", "Plain r²SCAN's moments in the antiferromagnetic metals that we tested were about right where the measured ones are large, but 1 to 2 μB too high where those are about 2 μB or less. Plain r²SCAN also gives moments, small or large, to many metals that have no magnetic order."], "caution": "Some of these results are doubtful; see the notes after them.", "structure": {"cell": {"a": 3.954, "c": 19.564}, "sites": [["Mn", "2a", 0, 0, 0], ["Pt", "2b", 0, 0, 0.5], ["Pt", "4d", 0, 0.5, 0.25], ["Pt", "8g", 0, 0.5, 0.1024], ["Si", "4e", 0, 0, 0.3258]], "relaxed_in": "r²SCAN", "starting_structure": "a guess, made by putting other elements into another crystal's structure, and relaxing or resizing it with learned potentials"}, "values": {"magnetic_order": "antiferromagnetic", "kind_of_order_is_decided_in_this_method": true, "net_moment_μB_per_formula_unit": 0.0, "site_moments_μB": {"Mn": [4.17, -4.17], "Pt1": [0.15, -0.15], "Pt3": [0.07, -0.07]}, "with_spin_orbit": {"sizes_of_spin_moments_μB": {"Mn": 4.16, "Pt": {"from": 0.0, "to": 0.15}}}, "without_it_on_the_same_k_points": {"sizes_of_spin_moments_μB": {"Mn": 4.17, "Pt": {"from": 0.0, "to": 0.17}}}, "list_of_orders": [{"order": "the ground state's order (spins opposed in none of the Mn–Mn pairs at 3.95 Å and all at 10.17 Å)", "energy_meV_per_magnetic_atom": -9.8}, {"order": "parallel spins", "energy_meV_per_magnetic_atom": 0}, {"order": "spins opposed in half of the Mn–Mn pairs at 3.95 Å and half at 10.17 Å", "energy_meV_per_magnetic_atom": 47}, {"order": "spins opposed in all of the Mn–Mn pairs at 3.95 Å and half at 10.17 Å", "energy_meV_per_magnetic_atom": 91}]}, "ground_state": {"method": "r²SCAN", "program": "dft", "energy_above_hull_meV_per_atom": 0}, "notes_on_the_results": {"notes": ["By their coarse meshes of k-points, the list's energies can be several meV off.", "Spins are parallel out to 8.84 Å, and opposed in all of the Mn–Mn pairs at 10.17 Å and in none at 11.18 Å. The spins form alternating (001) layers, 9.8 Å apart.", "This is the lowest state found from four collinear starts. The list's distances and energies, per Mn, are from rougher runs with fewer k-points, on the structure relaxed from parallel spins. With the full k-points, and relaxed only where that promised a gain, this state lies 21 meV per Mn below parallel spins. Relaxing this order promised next to no gain, so its structure is the one to which the parallel start relaxed."]}}